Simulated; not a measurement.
{"material": "Pnma IrSi(101) on Fm-3m PbSe(100)", "family": "metals on semiconductors and insulators", "design": {"substrate": "PbSe", "film": "IrSi", "fit": 1}, "method": "One abrupt interface between two stoichiometric slabs in vacuum, at 0 K, with the film strained to the substrate. Indices are on the axes of each space group's standard setting. Each crystal was relaxed beforehand in r²SCAN+rVV10 in VASP. The learned potential PET-MAD ranked its faces and endings, and with D3 chose the arrangement, and but for magnetic metals and some other magnets set the film's thinning and inner displacements and each slab's far face, which DFT holds as they are. r²SCAN+rVV10 in our DFT code (PAW, 480 eV, dipole correction) relaxed up to 6 Å on each side of the interface, and the same atoms of each slab alone, for up to three pairs of endings. The values are those of the pair with the highest work of separation less the cost of its two cuts, which is the potential's less what the bare slabs gain in DFT. That pair's bare film is then compared, by its shape, with a table, made once beforehand, of the substrates that this library's calculations relaxed for the same cut of its face. Here the most like of them lies clearly above the lowest in a cell that tiles this one, of those with no more paired anions. So the film is also started from that lowest slab, strained to fit, and relaxed and run in the same way as the search's. It ends 0.18 J/m² lower, so the work of separation, the film's bare levels and the dipole are that film's. Band edges are those of the unstrained bulk crystals in HSE06, plus any spin–orbit shift, lined up by the atoms' potentials in each slab's middle, and followed to the interface along any field there. The spin–orbit shifts of PbSe are HSE06's own, on that build. They're how far the whole zone's edges move, against the mean potential, when the coupling is turned on.", "check_against_measurements": {"summary": "The barriers were compared with published measurements on 249 pairs, whatever face was measured and with a pair's two barriers related by its measured gap, and were 0.45 eV off for electrons and 0.53 for holes (root mean square), with the largest misses on wide gaps. Their differences between two substrates under one metal beat predicting none, though for electrons only narrowly without the gaps of over 5 eV, but those between two metals on one substrate didn't: they were 0.44 eV off against 0.38, though 70% of those measured at 0.2 eV or more had the right sign. The works were compared with those of 62 pairs, mostly from liquid drops on ceramics or glass and then raised by 28% (the median by which the solid metals' calculated surface energies exceed their liquids' measured surface tensions), and were 0.76 J/m² too high on average, most of all on nitrides, SiC and diamond, and their differences were worse than predicting none (1.04 against 0.54 J/m²). The dipole is unchecked. Where two metals' barriers were calculated to differ by 0.65 eV or more, the measured difference was typically a third of that, so a ranking of metals is the calculation's, and may not hold in real contacts. The 25 electron barriers that were calculated at 0.6 eV or less, with 1.5 eV or more for holes, were 0.5 eV too low on average. About a fifth of the library was added after this comparison: most of its magnets, ordered alloys and semimetals, every crystal of over 24 atoms, and those with Pr, Nd or a noble gas. Eleven electron barriers with those metals, seven of them Cr's, were then 0.77 eV off, or 0.43 without Cr on BN, which was 2.2 eV too low. Three more were stopped unfinished.", "properties": {"electron barrier": {"bar": "missed, with an error in a change of substrate of 0.63 eV, against a bar of 0.40 and 1.31 for predicting no change", "least_change_taken_as_resolved": "0.65 eV"}, "hole barrier": {"bar": "missed, with an error in a change of substrate of 0.80 eV, against a bar of 0.40 and 1.71 for predicting no change", "least_change_taken_as_resolved": "0.8 eV"}}, "failed": {"a barrier's change between two metals on one substrate": "an error of 0.44 eV, against a bar of 0.40 and 0.38 for predicting no change", "work of separation": "an error in a change of 1.04 J/m², against a bar of 0.45 and 0.54 for predicting no change"}}, "known_limit": "Against measurements of liquid metals on crystals with a gap, this method's works of separation did worse than predicting no change. They are those of ideal, clean faces, and can be many times the measured ones, above all on diamond, SiC and nitrides. Our DFT code often warns that a k-mesh, which is shifted off Γ, lacks the crystal's symmetry. For 107 bulk crystals with that warning, the HSE06 gaps were within 0.1 eV of VASP's. Its effect on the slabs is untested.", "warnings": ["Nothing tests how far the two crystals would react in time, or whether this interface could be grown. Other faces, endings or oxygen contents can give very different values."], "caution": "Some of these results are doubtful; see the notes after them.", "substrate": {"formula": "PbSe", "space_group": "Fm-3m", "lattice_lengths_A": [6.145, 6.145, 6.145], "face": "(100)", "cells_in_the_ending": 1, "outer_planes_before_relaxing": "PbSe, PbSe at 3.1 Å", "on_the_relaxed_bare_face": "each element's outermost atom lies at a depth of 0.0 Å for Se and 0.0 Å for Pb", "hse06_gap_eV": 0.15, "r2scan_rvv10_gap_without_spin_orbit_coupling_eV": 0.57, "spin_orbit_coupling_included": true, "bare_ionisation_energy_eV": 4.46, "bare_electron_affinity_eV": 4.3}, "film": {"formula": "IrSi", "space_group": "Pnma", "lattice_lengths_A": [5.529, 3.248, 6.244], "face": "(101)", "cells_in_the_ending": 1, "outer_planes_before_relaxing": "Si, Ir₂Si at 0.7 Å, Ir₂Si at 2.5 Å", "on_the_relaxed_bare_face": "each element's outermost atom lies at a depth of 0.0 Å for Si and 0.3 Å for Ir", "note": "The lattice lengths are the unstrained crystal's, and the bare levels the strained film's.", "bare_work_function_eV": 5.21}, "fit": "4 cells of IrSi(101) on 6 of PbSe(100), with [10-1] along [011], in 113.3 Å² and 192 atoms; the film is strained by +4.2% and +0.4% in the plane and −1.7% along its normal", "values": {"electron_barrier_eV": 0.03, "hole_barrier_eV": 0.13, "work_of_separation_J_per_m2": 1.06, "shortest_distance_across_A": 2.32, "interface_dipole_eV": 0.88}, "standard_errors": {}, "definitions": {"electron_barrier_eV": "The substrate's conduction edge less the Fermi level.", "hole_barrier_eV": "The Fermi level less the substrate's valence edge.", "work_of_separation_J_per_m2": "The energy to part the interface into two relaxed slabs, with the film still strained.", "shortest_distance_across_A": "The shortest distance between an atom of the substrate and one of the film.", "interface_dipole_eV": "How far joining raises the film's levels against the substrate's, from where a common vacuum level puts them."}, "search": ["the learned potential PET-MAD, with D3's dispersion, relaxed 32 placings, and has a work of separation of 1.22 J/m² for this one, against its own bare slabs", "PbSe ends, before relaxing and in one cell of its face, in PbSe, PbSe at 3.1 Å", "IrSi ends, before relaxing and in one cell of its face, in Si, Ir₂Si at 0.7 Å, Ir₂Si at 2.5 Å"], "other_endings": [], "bonding": "shortest distance across 2.32 Å (Si–Se, the film's atom first); contacts within 1.17 times their covalent radii and 0.7 Å of both atoms' shortest: Si–Se 3.5 per nm² at 2.32–2.47 Å, Ir–Se 0.9 per nm² at 2.58 Å, Ir–Pb 4.4 per nm² at 2.84–2.89 Å", "structure": {"cell_A": [[8.69, 0.0, 0.0], [0.0, 13.036, 0.0], [0.0, 0.0, 48.0]], "symbols": "Pb Se Pb Se Pb Se Pb Se Pb Se Pb Se Pb Se Pb Se Pb Se Pb Se Pb Se Pb Se Pb Se Pb Se Pb Se Pb Se Pb Se Pb Se Pb Se Pb Se Pb Se Pb Se Pb Se Pb Se Pb Se Pb Se Pb Se Pb Se Pb Se Pb Se Pb Se Pb Se Pb Se Pb Se Pb Se Pb Se Pb Se Pb Se Pb Se Pb Se Pb Se Pb Se Pb Se Pb Se Pb Se Pb Se Pb Se Pb Se Si Si Ir Ir Ir Ir Si Si Si Si Ir Ir Ir Ir Si Si Si Si Ir Ir Ir Ir Si Si Si Si Ir Ir Ir Ir Si Si Si Si Ir Ir Ir Ir Si Si Si Si Ir Ir Ir Ir Si Si Si Si Ir Ir Ir Ir Si Si Si Si Ir Ir Ir Ir Si Si Si Si Ir Ir Ir Ir Si Si Si Si Ir Ir Ir Ir Si Si Si Si Ir Ir Ir Ir Si Si Si Si Ir Ir Ir Ir Si Si", "substrate_atoms": 96, "positions_from_the_learned_potential_A": [[2.17, 2.17, 6.53], [8.69, 13.03, 6.51], [8.69, 13.04, 9.41], [2.17, 2.17, 9.42], [2.17, 2.17, 12.62], [0.0, 0.0, 12.62], [0.0, 0.0, 15.69], [2.17, 2.17, 15.69], [2.17, 2.17, 18.76], [0.0, 0.0, 18.76], [0.0, 0.0, 21.84], [2.17, 2.17, 21.84], [2.18, 2.15, 24.93], [8.67, 0.0, 24.85], [0.01, 13.02, 28.18], [2.1, 2.11, 27.84], [2.17, 6.52, 6.53], [8.69, 4.34, 6.51], [8.69, 4.34, 9.41], [2.17, 6.51, 9.42], [2.17, 6.52, 12.62], [0.0, 4.35, 12.62], [0.0, 4.35, 15.69], [2.17, 6.52, 15.69], [2.17, 6.52, 18.76], [0.0, 4.35, 18.76], [0.0, 4.35, 21.84], [2.17, 6.52, 21.84], [2.2, 6.51, 24.78], [0.01, 4.37, 24.79], [0.03, 4.31, 28.17], [2.66, 6.5, 29.2], [2.17, 10.86, 6.53], [8.69, 8.68, 6.51], [8.69, 8.69, 9.41], [2.17, 10.86, 9.42], [2.17, 10.86, 12.62], [0.0, 8.69, 12.62], [0.0, 8.69, 15.69], [2.17, 10.86, 15.69], [2.17, 10.86, 18.76], [0.0, 8.69, 18.76], [0.0, 8.69, 21.84], [2.17, 10.86, 21.84], [2.18, 10.87, 24.92], [0.01, 8.67, 24.79], [0.03, 8.7, 28.17], [2.1, 10.9, 27.84], [6.51, 2.17, 6.53], [4.34, 13.03, 6.51], [4.34, 13.04, 9.41], [6.51, 2.17, 9.42], [6.52, 2.17, 12.62], [4.35, 0.0, 12.62], [4.35, 0.0, 15.69], [6.52, 2.17, 15.69], [6.52, 2.17, 18.76], [4.35, 0.0, 18.76], [4.35, 0.0, 21.84], [6.52, 2.17, 21.84], [6.51, 2.19, 24.89], [4.37, 0.0, 24.82], [4.14, 13.02, 28.39], [6.62, 2.31, 27.95], [6.51, 6.52, 6.53], [4.34, 4.34, 6.51], [4.34, 4.34, 9.41], [6.51, 6.51, 9.42], [6.52, 6.52, 12.62], [4.35, 4.35, 12.62], [4.35, 4.35, 15.69], [6.52, 6.52, 15.69], [6.52, 6.52, 18.76], [4.35, 4.35, 18.76], [4.35, 4.35, 21.84], [6.52, 6.52, 21.84], [6.52, 6.51, 24.87], [4.34, 4.37, 24.82], [4.24, 4.07, 28.52], [6.45, 6.5, 28.27], [6.51, 10.86, 6.53], [4.34, 8.68, 6.51], [4.34, 8.69, 9.41], [6.51, 10.86, 9.42], [6.52, 10.86, 12.62], [4.35, 8.69, 12.62], [4.35, 8.69, 15.69], [6.52, 10.86, 15.69], [6.52, 10.86, 18.76], [4.35, 8.69, 18.76], [4.35, 8.69, 21.84], [6.52, 10.86, 21.84], [6.5, 10.83, 24.89], [4.34, 8.67, 24.82], [4.23, 8.93, 28.52], [6.62, 10.69, 27.96], [7.49, 11.37, 41.49], [3.64, 11.37, 41.06], [5.58, 13.0, 40.93], [1.19, 11.37, 40.79], [3.18, 13.01, 39.25], [7.49, 11.38, 39.15], [0.66, 13.0, 39.14], [5.58, 13.01, 38.57], [3.65, 11.37, 37.57], [8.6, 11.38, 37.03], [1.69, 13.01, 36.88], [6.03, 11.38, 36.85], [8.08, 13.01, 35.23], [3.7, 11.31, 35.2], [5.42, 13.01, 35.09], [1.8, 13.02, 34.52], [8.57, 11.38, 33.57], [4.75, 11.41, 33.0], [6.57, 13.01, 33.01], [2.28, 11.39, 32.85], [4.28, 13.01, 31.2], [8.57, 11.54, 31.21], [1.86, 13.01, 31.04], [6.68, 13.01, 30.68], [7.49, 1.59, 41.49], [3.64, 1.6, 41.06], [5.58, 3.23, 40.93], [1.19, 1.6, 40.79], [3.18, 3.23, 39.25], [7.49, 1.6, 39.15], [0.66, 3.23, 39.14], [5.58, 3.23, 38.57], [3.65, 1.6, 37.57], [8.6, 1.61, 37.03], [1.69, 3.23, 36.88], [6.03, 1.6, 36.85], [8.08, 3.27, 35.2], [3.7, 1.68, 35.2], [5.51, 3.26, 35.01], [1.79, 3.3, 34.47], [8.56, 1.61, 33.56], [4.76, 1.58, 33.0], [6.6, 3.11, 32.89], [2.28, 1.6, 32.85], [4.28, 3.14, 31.21], [8.57, 1.45, 31.2], [1.85, 3.11, 30.99], [6.68, 2.96, 30.47], [7.49, 4.85, 41.49], [3.64, 4.86, 41.06], [5.58, 6.49, 40.93], [1.19, 4.85, 40.79], [3.18, 6.49, 39.25], [7.49, 4.86, 39.15], [0.66, 6.49, 39.14], [5.58, 6.49, 38.57], [3.65, 4.86, 37.57], [8.6, 4.87, 37.03], [1.69, 6.49, 36.88], [6.03, 4.86, 36.85], [8.06, 6.49, 35.15], [3.73, 4.92, 35.12], [5.57, 6.49, 34.96], [1.77, 6.49, 34.48], [8.49, 4.85, 33.46], [4.79, 4.85, 32.84], [6.62, 6.5, 32.73], [2.2, 4.91, 32.74], [4.25, 6.5, 31.22], [8.54, 4.45, 31.05], [1.24, 6.5, 31.05], [7.32, 6.5, 30.45], [7.49, 8.11, 41.49], [3.64, 8.12, 41.06], [5.58, 9.75, 40.93], [1.19, 8.11, 40.79], [3.18, 9.75, 39.25], [7.49, 8.12, 39.15], [0.66, 9.74, 39.14], [5.58, 9.75, 38.57], [3.65, 8.11, 37.57], [8.6, 8.12, 37.03], [1.69, 9.75, 36.88], [6.03, 8.12, 36.85], [8.09, 9.72, 35.21], [3.73, 8.06, 35.12], [5.51, 9.72, 35.01], [1.8, 9.69, 34.47], [8.49, 8.14, 33.46], [4.79, 8.14, 32.84], [6.6, 9.87, 32.89], [2.2, 8.08, 32.74], [4.28, 9.85, 31.21], [8.54, 8.54, 31.05], [1.85, 9.88, 30.99], [6.68, 10.03, 30.47]], "relaxed_positions_A": [[2.17, 2.17, 6.53], [8.69, 13.03, 6.51], [8.69, 13.04, 9.41], [2.17, 2.17, 9.42], [2.17, 2.17, 12.62], [0.0, 0.0, 12.62], [0.0, 0.0, 15.69], [2.17, 2.17, 15.69], [2.17, 2.17, 18.76], [0.0, 0.0, 18.76], [0.0, 0.0, 21.84], [2.17, 2.17, 21.84], [2.19, 2.16, 24.91], [8.65, -0.01, 24.91], [-0.02, 13.02, 27.95], [2.06, 2.1, 27.89], [2.17, 6.52, 6.53], [8.69, 4.34, 6.51], [8.69, 4.34, 9.41], [2.17, 6.51, 9.42], [2.17, 6.52, 12.62], [0.0, 4.35, 12.62], [0.0, 4.35, 15.69], [2.17, 6.52, 15.69], [2.17, 6.52, 18.76], [0.0, 4.35, 18.76], [0.0, 4.35, 21.84], [2.17, 6.52, 21.84], [2.18, 6.51, 24.75], [-0.01, 4.34, 24.81], [0.03, 4.38, 28.12], [2.62, 6.5, 29.18], [2.17, 10.86, 6.53], [8.69, 8.68, 6.51], [8.69, 8.69, 9.41], [2.17, 10.86, 9.42], [2.17, 10.86, 12.62], [0.0, 8.69, 12.62], [0.0, 8.69, 15.69], [2.17, 10.86, 15.69], [2.17, 10.86, 18.76], [0.0, 8.69, 18.76], [0.0, 8.69, 21.84], [2.17, 10.86, 21.84], [2.19, 10.86, 24.91], [-0.01, 8.68, 24.81], [0.03, 8.62, 28.12], [2.06, 10.9, 27.89], [6.51, 2.17, 6.53], [4.34, 13.03, 6.51], [4.34, 13.04, 9.41], [6.51, 2.17, 9.42], [6.52, 2.17, 12.62], [4.35, 0.0, 12.62], [4.35, 0.0, 15.69], [6.52, 2.17, 15.69], [6.52, 2.17, 18.76], [4.35, 0.0, 18.76], [4.35, 0.0, 21.84], [6.52, 2.17, 21.84], [6.47, 2.21, 24.83], [4.37, -0.0, 24.86], [4.11, 13.02, 28.35], [6.61, 2.37, 28.01], [6.51, 6.52, 6.53], [4.34, 4.34, 6.51], [4.34, 4.34, 9.41], [6.51, 6.51, 9.42], [6.52, 6.52, 12.62], [4.35, 4.35, 12.62], [4.35, 4.35, 15.69], [6.52, 6.52, 15.69], [6.52, 6.52, 18.76], [4.35, 4.35, 18.76], [4.35, 4.35, 21.84], [6.52, 6.52, 21.84], [6.51, 6.51, 24.82], [4.33, 4.36, 24.87], [4.2, 4.09, 28.48], [6.39, 6.5, 28.3], [6.51, 10.86, 6.53], [4.34, 8.68, 6.51], [4.34, 8.69, 9.41], [6.51, 10.86, 9.42], [6.52, 10.86, 12.62], [4.35, 8.69, 12.62], [4.35, 8.69, 15.69], [6.52, 10.86, 15.69], [6.52, 10.86, 18.76], [4.35, 8.69, 18.76], [4.35, 8.69, 21.84], [6.52, 10.86, 21.84], [6.47, 10.82, 24.83], [4.33, 8.66, 24.86], [4.2, 8.92, 28.48], [6.62, 10.63, 28.01], [7.54, 11.37, 41.45], [3.69, 11.38, 41.02], [5.64, 13.01, 40.89], [1.24, 11.38, 40.76], [3.23, 13.01, 39.21], [7.54, 11.39, 39.11], [0.71, 13.01, 39.1], [5.63, 13.01, 38.53], [3.7, 11.38, 37.53], [8.65, 11.39, 36.99], [1.74, 13.01, 36.84], [6.08, 11.38, 36.81], [8.12, 13.02, 35.19], [3.73, 11.29, 35.16], [5.46, 13.01, 35.07], [1.83, 13.02, 34.48], [8.6, 11.38, 33.52], [4.75, 11.41, 32.96], [6.57, 13.01, 32.97], [2.29, 11.38, 32.8], [4.27, 13.02, 31.19], [8.57, 11.54, 31.16], [1.85, 13.01, 31.02], [6.67, 13.01, 30.64], [7.54, 1.6, 41.45], [3.69, 1.6, 41.02], [5.64, 3.23, 40.89], [1.24, 1.6, 40.76], [3.23, 3.23, 39.21], [7.54, 1.61, 39.11], [0.71, 3.23, 39.1], [5.63, 3.24, 38.53], [3.7, 1.6, 37.53], [8.65, 1.61, 36.99], [1.74, 3.24, 36.84], [6.08, 1.61, 36.81], [8.12, 3.28, 35.17], [3.73, 1.7, 35.16], [5.57, 3.26, 34.97], [1.82, 3.3, 34.43], [8.6, 1.62, 33.52], [4.75, 1.58, 32.96], [6.63, 3.07, 32.84], [2.29, 1.62, 32.79], [4.28, 3.19, 31.18], [8.57, 1.45, 31.16], [1.83, 3.13, 30.94], [6.67, 2.96, 30.4], [7.54, 4.85, 41.45], [3.69, 4.86, 41.02], [5.64, 6.49, 40.89], [1.24, 4.86, 40.76], [3.23, 6.49, 39.21], [7.54, 4.87, 39.11], [0.71, 6.49, 39.1], [5.63, 6.49, 38.53], [3.7, 4.86, 37.53], [8.65, 4.87, 36.99], [1.74, 6.5, 36.84], [6.08, 4.87, 36.81], [8.1, 6.49, 35.11], [3.76, 4.93, 35.07], [5.6, 6.49, 34.94], [1.8, 6.49, 34.45], [8.49, 4.84, 33.41], [4.82, 4.85, 32.82], [6.61, 6.5, 32.71], [2.21, 4.94, 32.68], [4.29, 6.5, 31.16], [8.51, 4.45, 31.01], [1.18, 6.5, 31.01], [7.31, 6.5, 30.43], [7.54, 8.11, 41.45], [3.69, 8.12, 41.02], [5.64, 9.75, 40.89], [1.24, 8.12, 40.76], [3.23, 9.75, 39.21], [7.54, 8.13, 39.11], [0.71, 9.75, 39.1], [5.63, 9.75, 38.53], [3.7, 8.12, 37.53], [8.65, 8.13, 36.99], [1.74, 9.75, 36.84], [6.08, 8.12, 36.81], [8.12, 9.71, 35.17], [3.76, 8.06, 35.07], [5.57, 9.73, 34.97], [1.82, 9.69, 34.43], [8.49, 8.15, 33.41], [4.82, 8.14, 32.82], [6.62, 9.92, 32.84], [2.21, 8.04, 32.68], [4.28, 9.8, 31.18], [8.51, 8.54, 31.01], [1.83, 9.86, 30.95], [6.67, 10.03, 30.41]], "largest_force_eV_per_A": 0.079}, "notes_on_the_results": {"warnings": ["Spin–orbit coupling may close or invert PbSe's gap, so its edges may be out by a few tenths of an eV.", "The joined cell has rearranged, moving an atom of Se in PbSe by 1.3 Å, and another search could end elsewhere.", "Alone, the slab of IrSi has rearranged, moving an atom of Si by 1.8 Å. Its bare levels are that slab's, and the work is measured against it.", "The joined cell is the search's own, and wasn't started again from the lower bare film, so it may not be the lowest. A lower one would have a higher work, and could have another line-up and dipole.", "The comparison with measurements had each search's own bare slabs and joined cell, so it doesn't test a work that is found this way.", "The comparison with measurements had no search of the whole zone, and took every spin–orbit shift from r²SCAN, so it doesn't test how the edges of PbSe are found here."]}, "run_times": ["structure search with the learned potential PET-MAD and D3 (192 atoms): 326 s on 16 vCPUs (AMD EPYC).", "r²SCAN+rVV10 potentials and edges of a bulk crystal in our DFT code (2 atoms): 4 s on 16 vCPUs (AMD EPYC).", "HSE06 band edges of a bulk crystal in our DFT code (2 atoms): 6 s on 16 vCPUs (AMD EPYC).", "r²SCAN+rVV10 relaxation of a slab in our DFT code, 3 runs (96 to 192 atoms): 53 to 867 s each on 16 vCPUs (AMD EPYC, Intel Xeon).", "r²SCAN+rVV10 single point of a slab in our DFT code (192 atoms): 617 s on 60 vCPUs (Intel Xeon).", "r²SCAN+rVV10 single point of a slab in our DFT code, 2 runs (96 atoms): 166 to 260 s each on 16 vCPUs (AMD EPYC, Intel Xeon).", "r²SCAN+rVV10 relaxation of the film that starts from the table's slab in our DFT code (96 atoms): 178 s on 16 vCPUs (Intel Xeon).", "r²SCAN+rVV10 single point of the film that starts from the table's slab in our DFT code (96 atoms): 88 s on 16 vCPUs (Intel Xeon).", "HSE06 band edges of PbSe, at listed points and over the zone, in our DFT code (2 atoms): 9 s on 16 vCPUs (Intel Xeon).", "HSE06 band edges of PbSe over the zone, without and with spin–orbit coupling, each started from r²SCAN, in our DFT code (2 atoms): 41 s on 16 vCPUs (Intel Xeon)."]}